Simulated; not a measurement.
{"film": "amorphous In–Ga–Zn oxide (In:Ga:Zn = 4:2:3)", "defect": "one H in an oxygen vacancy", "series": "Single H atoms in oxygen vacancies in amorphous In–Ga–Zn oxide (In:Ga:Zn = 4:2:3), from site to site", "method": "Plane-wave PAW DFT in our DFT code, at the one k-point (¼, ¼, ¼) and at the film's own fixed lattice. r²SCAN found the structures, with the middle of a smooth cutoff at 330 eV in the searches and then at 540 eV. HSE06, DD-PBE0 and HISS are single points at those structures, at 510 eV. DD-PBE0 has 1/ε∞ = 0.267 of exact exchange, by the film's calculated ε∞, and HISS is a double range-separated hybrid. An even number of electrons was relaxed without spin, and then tested for a lower magnetic state in r²SCAN, but in the hybrids only at saddles with a narrow gap. \"HSE06, relaxed\" is no single point, but has each structure converged again in HSE06. At each charge DFT relaxed starting structures about the site, and for a full shell that stayed there a learned potential proposed more. The lowest form at the site was taken, which needn't be the lowest in the cell. Where hops were searched, it then settled, step by step, into any lower minimum that it reaches with its electrons kept, either over less than 0.2 eV or, if that minimum is no hop away, by a way no higher than its lowest hop. Values are for the settled form unless they say otherwise. Only forms with the H on metal were searched, and a hydroxyl beside trapped electrons may lie lower. Further electrons count as the defect's if a metal within 4.2 Å of the H has a good share of them, so their trap may be a new bond beside it. Some starts at −1 moved metals or an O by 1 to 3 Å to make room for one, and how fast such a form arises is unknown. The learned potential followed up only the first round of those starts, and only where that gave a new or lower form. A hop moves an O or H by over 1.5 Å to another site, or changes what an H is bonded to. It keeps any trapped electrons at every minimum and saddle on its way, and in r²SCAN has a barrier back of at least 0.15 eV. Its barrier is r²SCAN's highest saddle over the start, with no zero-point energy or correction for images. Where it has several, those within 0.1 eV of that one were tested too, and some lower ones, as where its prefactor is large. Its rate adds the waiting time over any of them that lengthens the wait by a quarter or more in some method. An untested one may still be the slowest. A rate is along that one way, and counts no time in any minimum but the start. A hop's end may fall further. A single hop may be undone, so these aren't the activation energies of diffusion. Climbing-image nudged elastic bands (NEBs) ran towards the likeliest neighbouring minima. A saddle was sought at each hump, and any that converged was relaxed down both sides, until saddles, or NEBs with no hump, joined the two ends, or a few rounds had run. The lowest hops found are given, with each sort of end in turn. Rates are from harmonic transition-state theory with quantum modes and no thermal expansion, times Skodje and Truhlar's tunnelling factor for a parabolic barrier. A prefactor is one saddle's rate divided by exp(−barrier/kT), so it includes the zero-point energy, which the barrier leaves out. Every method's rate has r²SCAN's prefactor, in which any other mode within 15 cm⁻¹ of zero counts as 15. The modes are the whole cell's, at the lower cutoff. Structures and charges are r²SCAN's. In, Ga and Zn count as bonded to O within 2.65, 2.35 and 2.5 Å, and to H within 2.45, 2.2 and 2.25. A bond to O is broken or made if it passes that by 0.15 Å on both sides. Coordinates are in Å from the O, the vacant site, the H or the middle of two H.", "film's_making": "The film is modelled by 6 cubic, periodic and stoichiometric cells of 168 atoms, with no surface and no hydrogen of their own. A learned potential cooled each from a melt, at 10 K/ps from 1,900 to 700 K, at no pressure. 2 more of this film's cells were dropped for beginning to crystallise. r²SCAN relaxed the cells to zero pressure, though a cube keeps a shear stress of about 1 GPa, and aged them: it put a vacancy (neutral, and +2) or a proton at each O, or a hydride beside each metal atom, relaxed, undid that and relaxed again, and kept any form that was over 0.04 eV lower with no O–O or metal–metal bond. A wider search can still find lower ones. A sputtered or ALD film isn't made so, and its structure may differ.", "known_errors": "At 34 sites r²SCAN's search was repeated with twice the effort and another seed. Of their 50 lowest barriers, 37 stayed within 0.05 eV. The rest moved by a median of 24%, and three several-fold, mostly as the defect began in another form. At the full cutoff and with opposite finite differences, 12 hops' r²SCAN prefactors moved by 0.08 of a decade (root mean square; 20%), but the harmonic approximation itself wasn't tested. Converged again in cells eight times as large, in r²SCAN at the lower cutoff, 61 barriers moved by 0.10 eV (root mean square; 12% of their mean), and most where the defect rearranges the film widely. Nine more had saddles whose filled level lay over r²SCAN's conduction edge or within 0.3 eV of it, and at least four of those ionised. Even with their electrons kept at the defect, the nine fell by 25% on average (17% in HSE06 at those structures), and two by over 75%. At the same structures, 31 r²SCAN barriers differed in VASP by 0.05 eV (root mean square; 6%). Against the RPA at the same structures, 36 barriers of defects with H were on average 12% lower in r²SCAN, and 7 to 8% in HSE06 and DD-PBE0, while HISS's scattered by 12%. For 24 of bare vacancies, the root mean square difference was 5% in HSE06 and DD-PBE0, 10% in r²SCAN and 14% in HISS.", "lab_check": "We found no measured barrier or rate that is known to be this defect's, so these values are unchecked. Models of films' anneals and transistors' drift that were built on like calculations have missed their tests against measurements.", "cell": {"atoms": "In32 Ga16 Zn24 O96", "side_Å": 13.0, "film's_density_g/cm³": 6.04}, "site": "cell 3, site 149 (InGaZn2), an O that was chosen at random, apart from its cell's others, but its defect then led to a lower form of the cell, in which it needn't be a typical one", "charges": [{"charge": "+1", "start": {"vacant_O_site_in_the_perfect_film": {"its_metals_(and_how_many_O_each_has)": "Ga at 1.88 Å (4 O), Zn at 1.97 Å (4 O), Zn at 2.04 Å (4 O), In at 2.41 Å (6 O)", "Bader_charge_e": -1.31, "electron's_potential_energy_over_the_mean_at_O_eV": -0.29}, "hydrogen_is": "H on metal", "hydrogen": [{"nearest_O_Å": 2.698, "its_metals": "Zn at 1.70 Å (3 O), Zn at 1.71 Å (3 O)", "Bader_charge_e": -0.46}]}, "search": "48 relaxations at neighbouring places, 22 NEBs and 29 saddles", "hops": [{"hop": "from H on metal to a hydroxyl", "saddles_on_the_way": 2, "H_moves_Å": [1.84], "film's_change": {"furthest_move": "O by 1.58 Å", "move_over_0.5_Å": "3 O, 1 Ga and 1 Zn", "bonds_broken": "2 In–O, 2 Ga–O and 1 Zn–O", "bonds_made": "1 In–O, 2 Ga–O and 2 Zn–O"}, "saddle": {"its_unstable_mode_moves_most": "H", "hydrogen": [{"nearest_O_Å": 1.438, "next_O_Å": 2.54, "between_those_O_Å": 2.83, "nearest_O's_metals": "In at 2.16 Å (5 O), In at 2.17 Å (5 O), In at 2.36 Å (6 O)", "its_metals": "Zn at 1.85 Å (3 O), Zn at 1.96 Å (3 O)", "Bader_charge_e": -0.04}], "atoms_within_3.5_Å_of_the_moving_H_xyz": "H 0.00 0.00 0.00; O 1.08 0.75 -0.58; Zn -0.57 -1.50 -0.92; Zn -0.87 -0.11 1.75; O 0.88 0.79 2.24; In 2.52 0.34 1.00; O -0.50 -0.69 -2.73; In 0.49 2.81 -0.89; In 1.42 0.19 -2.85; O 0.97 -2.77 -1.30; O 2.66 -1.77 1.06; O -2.02 1.38 2.40; Zn -1.85 0.70 -2.86; O -1.03 2.44 -2.28", "imaginary_wavenumber_cm⁻¹": 1310}, "end": {"hydrogen_is": "a hydroxyl", "hydrogen": [{"nearest_O_Å": 0.988, "next_O_Å": 2.45, "between_those_O_Å": 2.8, "nearest_O's_metals": "In at 2.20 Å (5 O), In at 2.21 Å (5 O), In at 2.49 Å (6 O)", "Bader_charge_e": 0.51}], "trapped_electrons": {"of_the_highest_filled_level": "Zn with 3 O has 19% (and gains 0.56 e), Zn with 3 O has 17% (and gains 0.45 e)", "closest_of_those_metals": "Zn–Zn at 2.87 Å, against 3.66 in the perfect film"}}, "end_over_the_start_eV": {"r²SCAN": 0.55, "HSE06": 0.61, "DD-PBE0": 0.64, "HISS": 0.85, "HSE06, relaxed": 0.59}, "barrier_eV": {"r²SCAN": 1.21, "HSE06": 1.42, "DD-PBE0": 1.45, "HISS": 1.72, "HSE06, relaxed": 1.42}, "barrier's_range_across_methods": {"eV": 0.51, "percent_of_their_mean": 35}, "zero-point_change_eV": -0.1, "rates": {"100 °C": {"prefactor_THz": 1900.0, "log10_of_the_rate_per_second": {"r²SCAN": -1.0, "HSE06": -3.8, "DD-PBE0": -4.3, "HISS": -7.9, "HSE06, relaxed": -3.9}, "range_in_decades": 6.9, "H's_rate_over_D's": 3.9}, "250 °C": {"prefactor_THz": 540.0, "log10_of_the_rate_per_second": {"r²SCAN": 3.1, "HSE06": 1.1, "DD-PBE0": 0.7, "HISS": -1.8, "HSE06, relaxed": 1.0}, "range_in_decades": 4.9, "H's_rate_over_D's": 2.2}, "400 °C": {"prefactor_THz": 340.0, "log10_of_the_rate_per_second": {"r²SCAN": 5.5, "HSE06": 3.9, "DD-PBE0": 3.7, "HISS": 1.7, "HSE06, relaxed": 3.9}, "range_in_decades": 3.8, "H's_rate_over_D's": 1.8}}}, {"hop": "from H on metal to a hydroxyl", "saddles_on_the_way": 1, "H_moves_Å": [2.82], "film's_change": {"furthest_move": "In by 1.05 Å", "move_over_0.5_Å": "1 In, 2 Zn and 2 O", "bonds_broken": "3 In–O", "bonds_made": "1 In–O and 1 Zn–O"}, "saddle": {"its_unstable_mode_moves_most": "H", "hydrogen": [{"nearest_O_Å": 1.409, "next_O_Å": 2.59, "between_those_O_Å": 3.02, "nearest_O's_metals": "In at 2.20 Å (6 O), In at 2.24 Å (5 O), In at 2.24 Å (5 O)", "its_metals": "Zn at 1.86 Å (3 O), Zn at 2.02 Å (3 O)", "Bader_charge_e": 0.02}], "atoms_within_3.5_Å_of_the_moving_H_xyz": "H 0.00 0.00 0.00; O 1.36 -0.32 0.19; Zn -1.18 -0.22 -1.43; Zn -1.50 0.99 0.92; In 0.60 -1.87 1.62; O 0.09 2.03 1.60; O 0.09 -1.62 -2.06; In 1.85 1.84 0.51; In 2.17 -1.84 -1.18; O -1.23 -2.67 1.24; O -1.14 0.94 -2.97; O 0.47 -0.55 3.26; O -2.61 -1.79 -1.08; O 0.99 -3.22 -0.04", "imaginary_wavenumber_cm⁻¹": 1328}, "end": {"hydrogen_is": "a hydroxyl", "hydrogen": [{"nearest_O_Å": 0.973, "next_O_Å": 2.67, "between_those_O_Å": 3.3, "nearest_O's_metals": "In at 2.14 Å (6 O), In at 2.21 Å (5 O)", "Bader_charge_e": 0.55}], "trapped_electrons": {"of_the_highest_filled_level": "Zn with 3 O has 21% (and gains 0.59 e), Zn with 3 O has 19% (and gains 0.49 e)", "closest_of_those_metals": "Zn–Zn at 2.52 Å, against 3.66 in the perfect film"}}, "end_over_the_start_eV": {"r²SCAN": 0.48, "HSE06": 0.4, "DD-PBE0": 0.43, "HISS": 0.63, "HSE06, relaxed": 0.4}, "barrier_eV": {"r²SCAN": 1.44, "HSE06": 1.48, "DD-PBE0": 1.52, "HISS": 1.79, "HSE06, relaxed": 1.48}, "barrier's_range_across_methods": {"eV": 0.35, "percent_of_their_mean": 23}, "zero-point_change_eV": -0.06, "rates": {"100 °C": {"prefactor_THz": 470.0, "log10_of_the_rate_per_second": {"r²SCAN": -4.7, "HSE06": -5.3, "DD-PBE0": -5.9, "HISS": -9.5, "HSE06, relaxed": -5.3}, "range_in_decades": 4.7, "H's_rate_over_D's": 4.0}, "250 °C": {"prefactor_THz": 150.0, "log10_of_the_rate_per_second": {"r²SCAN": 0.3, "HSE06": -0.1, "DD-PBE0": -0.5, "HISS": -3.1, "HSE06, relaxed": -0.1}, "range_in_decades": 3.4, "H's_rate_over_D's": 2.1}, "400 °C": {"prefactor_THz": 97.0, "log10_of_the_rate_per_second": {"r²SCAN": 3.2, "HSE06": 2.9, "DD-PBE0": 2.6, "HISS": 0.6, "HSE06, relaxed": 2.9}, "range_in_decades": 2.6, "H's_rate_over_D's": 1.8}}}, {"hop": "H moves among the metals", "saddles_on_the_way": 1, "H_moves_Å": [3.91], "film's_change": {"furthest_move": "O by 1.42 Å", "move_over_0.5_Å": "3 O and 3 Zn", "bonds_broken": "3 In–O", "bonds_made": "2 Zn–O"}, "saddle": {"its_unstable_mode_moves_most": "H", "hydrogen": [{"nearest_O_Å": 2.28, "its_metals": "Zn at 1.69 Å (4 O), In at 2.12 Å (5 O)", "Bader_charge_e": -0.44}], "atoms_within_3.5_Å_of_the_moving_H_xyz": "H 0.00 0.00 0.00; Zn -0.93 1.40 -0.22; In 1.38 -1.44 -0.71; O -2.24 -0.02 0.44; O 2.26 -0.08 0.55; In -1.22 -0.59 2.16; O 0.72 2.41 -0.70; O -0.48 -2.38 -1.00; In 1.82 1.82 1.30; In -2.40 -1.44 -1.16; O -0.06 2.55 1.75; O 2.19 -0.08 -2.27; O -0.58 -2.52 2.09", "imaginary_wavenumber_cm⁻¹": 368}, "end": {"hydrogen_is": "H on metal", "hydrogen": [{"nearest_O_Å": 2.286, "its_metals": "In at 1.77 Å (4 O), In at 2.20 Å (5 O)", "Bader_charge_e": -0.44}]}, "end_over_the_start_eV": {"r²SCAN": 2.11, "HSE06": 2.05, "DD-PBE0": 2.05, "HISS": 2.09, "HSE06, relaxed": 2.06}, "barrier_eV": {"r²SCAN": 2.64, "HSE06": 2.71, "DD-PBE0": 2.72, "HISS": 2.88, "HSE06, relaxed": 2.71}, "barrier's_range_across_methods": {"eV": 0.24, "percent_of_their_mean": 9}, "zero-point_change_eV": -0.01, "rates": {"100 °C": {"prefactor_THz": 21.0, "log10_of_the_rate_per_second": {"r²SCAN": -22.3, "HSE06": -23.2, "DD-PBE0": -23.4, "HISS": -25.6, "HSE06, relaxed": -23.2}, "range_in_decades": 3.3, "H's_rate_over_D's": 1.4}, "250 °C": {"prefactor_THz": 21.0, "log10_of_the_rate_per_second": {"r²SCAN": -12.1, "HSE06": -12.8, "DD-PBE0": -12.9, "HISS": -14.4, "HSE06, relaxed": -12.8}, "range_in_decades": 2.3, "H's_rate_over_D's": 1.3}, "400 °C": {"prefactor_THz": 21.0, "log10_of_the_rate_per_second": {"r²SCAN": -6.4, "HSE06": -7.0, "DD-PBE0": -7.0, "HISS": -8.3, "HSE06, relaxed": -7.0}, "range_in_decades": 1.8, "H's_rate_over_D's": 1.3}}}]}], "note_on_the_runs": "A run of rough relaxations has up to four, with the time of all and the steps of the longest.", "run_times": ["rough r²SCAN relaxations of a search, in our DFT code, 33 runs (168 atoms): 265 to 613 s each on 8 vCPUs (AMD EPYC).", "rough r²SCAN bands, with their saddles and descents, in our DFT code, 38 runs (168 atoms): 130 to 2,858 s each on 8 vCPUs (AMD EPYC).", "r²SCAN saddle search and single point, in our DFT code, 3 runs (168 atoms): 257 to 354 s each on 8 vCPUs (AMD EPYC).", "single points in HSE06, DD-PBE0, HISS, with the search for lower states, in our DFT code, 6 runs (168 atoms): 43 to 60 s each on one H200.", "HSE06 saddle search and single point, in our DFT code, 3 runs (168 atoms): 31 to 40 s each on one H200.", "r²SCAN relaxation and single point, in our DFT code, 3 runs (168 atoms): 193 to 260 s each on 8 vCPUs (AMD EPYC).", "HSE06 relaxation and single point, in our DFT code, 3 runs (168 atoms): 24 to 28 s each on one H200.", "the whole cell's rough r²SCAN force constants, by finite differences, in our DFT code, 4 runs (168 atoms): 188 to 230 s each on one H200."]}